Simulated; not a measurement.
{"formula": "Y3Ag3In8", "space_group": "Immm", "property": "orbital make-up of the electronic states", "method": {"name": "r²SCAN, with Löwdin's projections of the states", "program": "our DFT code", "known_error": "In our tests on 61 crystals, our DFT code and VASP agreed within 0.05 eV on a centre and 1 point on a share nine times in ten, but another choice of orbitals often changes a share by 10 to 60% of itself, and typically moves a centre by 0.1 eV, or by 0.3 for an early metal's d and 0.7 for a metal's p."}, "notes": ["Our DFT code projects the states on free atoms' orbitals, made orthogonal by Löwdin's method, and our own script averages over energy, so counts and shares are approximate.", "A shell's centre is the mean energy of the middle 80% of its filled states, over all its element's atoms, and its marks are the means around their 10% and 90% points. Its count includes its share of the bonds, so a formally empty shell has one too.", "Energies are from the Fermi level, and states are counted down to −12 eV, or −17 for Y 4d, In 5s and In 5p. A shell may have gaps between its marks, so its centre is a mean and needn't be a level. Weight in a distant band can pull a mark far out, and the centre too.", "Densities of states are of both spins, and are converged to about 5%, except beside narrow peaks and in dips. Those at the Fermi level are averaged over about 0.1 eV, so beside a steep edge they take in its tail.", "The rest of the states lies in shells that aren't named, such as most elements' outer s, or in no orbital, as between the atoms. Most metals' empty p shells aren't projected on, so their neighbours' counts and shares take in part of that weight.", "The d shell of Y is wide enough to take in part of the neighbours' states, so its weight in the filled states and at the Fermi level can be too high.", "These states are calculated without spin–orbit coupling, which would split In 5p."], "values": {"filled_shells": {"Y 4d": {"electrons_per_atom": 2.1, "centre_eV": -2.13, "lower_mark_eV": -6.3, "upper_mark_eV": -0.3}, "Ag 4d": {"electrons_per_atom": 9.8, "centre_eV": -5.31, "lower_mark_eV": -6.2, "upper_mark_eV": -4.2}, "In 5s": {"electrons_per_atom": 1.1, "centre_eV": -6.21, "lower_mark_eV": -8.9, "upper_mark_eV": -2.2}, "In 5p": {"electrons_per_atom": 2.3, "centre_eV": -3.23, "lower_mark_eV": -7.3, "upper_mark_eV": -0.9}}, "states_at_the_fermi_level_per_eV_per_atom": 0.35, "mean_states_per_eV_per_atom_in_ranges_from_the_fermi_level": {"−1.5 to 0 eV": 0.4, "−0.3 to 0 eV": 0.35, "0 to 0.3 eV": 0.33, "0 to 1.5 eV": 0.45}, "shares_at_the_fermi_level_percent": {"Y 4d": 50, "In 5p": 32, "In 5s": 7, "Ag 4d": 4, "the rest": 7}, "states_at_the_fermi_level_per_eV_per_atom_of_its_element": {"Y 4d": 0.82, "Ag 4d": 0.062, "In 5s": 0.045, "In 5p": 0.2}}, "structure": {"cell": {"a": 4.639, "b": 10.64, "c": 13.299}, "sites": [["Y", "2a", 0, 0, 0], ["Y", "4i", 0, 0, 0.2925], ["Ag", "2d", 0.5, 0, 0.5], ["Ag", "4h", 0, 0.1579, 0.5], ["In", "8l", 0, 0.2974, 0.1384], ["In", "8l", 0, 0.3653, 0.3588]], "relaxed_in": "r²SCAN", "starting_structure": "a guess, made by putting other elements into a known structure and scaling its cell"}, "ground_state": {"method": "r²SCAN", "program": "our DFT code", "energy_above_hull_meV_per_atom": 52, "magnetic_order": "none"}, "notes_on_the_results": {"notes": ["Within 1.5 eV of the Fermi level the density of states, per eV and atom and averaged over about 0.1 eV, is highest (0.60) at +0.95 eV. Within 1.5 eV of the Fermi level it is lowest (0.30) at −0.55 eV."]}, "run_times": {"this_property": ["Our DFT code, r²SCAN single point with density of states (14 atoms, 8×8×8 k-mesh, 16×16×16 k-mesh for the density of states): 2.7 min on 16 vCPUs (Intel Xeon)."]}}